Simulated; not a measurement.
{"formula": "CsZnCmS3", "space_group": "Cmcm", "property": "Bader charges", "method": {"name": "r²SCAN+rVV10, with Bader's analysis of the density", "program": "our DFT code", "known_error": "In our tests on over 100 crystals, our DFT code's and VASP's mean charges of an element differed by 0.01 e in the median, and by about 0.3 e at most, in perchlorates, where our DFT code's match a calculation with all the electrons."}, "notes": ["A Bader charge is not an oxidation state: in a salt it's usually smaller, and in an alloy it also counts how the atoms share the space.", "Our own script averages the atoms' charges, and gives any maximum of the density on a bond between two like atoms of a non-metal or metalloid to those atoms.", "The values leave out spin–orbit coupling.", "The remaining notes are on the crystal's structure and ground state.", "Nearly all the compounds of Cm from which the hull is built are copies of like elements' compounds, so a missing competing phase is likelier than usual.", "The gap in r²SCAN+rVV10 is typically 20 to 30% too narrow, by our tests.", "With spin–orbit coupling a gap in r²SCAN+rVV10 is usually too narrow, so it needn't be nearer the real one than the gap without.", "r²SCAN+rVV10 can choose the wrong magnetic order, or give one to a crystal that really has none."], "structure": {"cell": {"a": 4.051, "b": 15.24, "c": 10.72}, "sites": [["Cs", "4c", 0, 0.2615, 0.25], ["Zn", "4c", 0, 0.5415, 0.25], ["Cm", "4a", 0, 0, 0], ["S", "4c", 0, 0.95, 0.25], ["S", "8f", 0, 0.3822, 0.5647]], "relaxed_in": "r²SCAN+rVV10", "starting_structure": "a guess, made by putting other elements into another crystal's structure, with its cell estimated from like compounds, by learned potentials and a fit to DFT's volumes"}, "values": {"mean_charges_e": {"Cs": 0.83, "Zn": 0.86, "Cm": 1.84, "S": -1.18}, "mean_basin_volumes_Å3": {"Cs": 37.0, "Zn": 13.1, "Cm": 19.2, "S": 32.0}}, "ground_state": {"method": "r²SCAN+rVV10", "program": "our DFT code", "energy_above_hull_meV_per_atom": 0, "magnetic_order": "antiferromagnetic"}, "run_times": {"this_property": ["Our DFT code, r²SCAN+rVV10 single point with Bader charges (24 atoms, 72 k-points, spin-polarised): 1.7 min on 16 vCPUs (Intel Xeon)."]}}